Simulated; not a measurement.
{"subject": "Diffusion of the Ti vacancy along the Σ5 (001) twist boundary of TiN (rock salt)", "series": ["Vacancies, alone or with a guest, diffusing along the Σ5 (001) twist boundary of TiN (rock salt), in which the moving element changes", "Diffusion of the Ti vacancy along grain boundaries of TiN (rock salt), in which the boundary changes"], "method": "Plane-wave PAW r²SCAN, at a cutoff of 510 eV, with no spin–orbit coupling, zero-point energy, tunnelling or entropy. The periodic cell has 232 sites and one defect, 9.5 Å from its images. Its size is fixed, as are the atoms at its second boundary, 13.0 Å away. The perfect crystal's cell has 128 sites, and meshes that are about as dense. A learned potential proposed the defect's forms and the hops between them, some of several atoms at once, within about 4.5 Å of the boundary. An optimiser of ours then relaxed on r²SCAN's forces the forms that might be lowest, and the forms and saddles of the lowest routes, aiming at 0.03 eV/Å, on 4 k-points and with a Gaussian smearing of 0.25 eV. Those runs had no spin. Hops in which atoms pass from site to site in a ring round the cell were left out. Each relaxed hop was traced from end to end, in steps that move no atom by more than about 1 Å, so a short one may have no points but its ends and its top. No frequencies were calculated. Each energy is a single point on 26 k-points, with a search for lower electronic states, extrapolated from a smearing of 0.15 eV. There the program solves a few k-points and interpolates to the rest, and the search's trials take a coarser mesh. The other methods are such single points on r²SCAN's deciding structures, on 26 k-points, scaled to their own volume of TiN: PBEsol (480 eV, lengths × 0.9931) and RPBE (480 eV, lengths × 1.01). Lengths, charges and moments are r²SCAN's. A route is a chain of hops that carries the defect on without end, at least partly along the named direction, and its migration barrier is its highest point over that defect's lowest form. Of the host's atoms only Ti was sent from site to site, so forms and routes with antisites weren't sought, though any that turned up count. They could raise or lower the barrier. The clean boundary has the crystal's composition, and a strongly bound defect may mean that a real one doesn't. Each migration barrier counts from the lowest state in its own cell, so where the boundary binds the mover it can have a higher one than the crystal and still carry more.", "known_errors": "In random cases without a gap, a second search, twice as hard and on another potential, changed the easiest direction's value by 0.03 eV on average (2% of the mean value), and by over 0.1 eV in 4 of 32, and the other direction's by 0.02 eV on average (1% of the mean value), and by over 0.1 eV in 3 of 32. In tests, mostly of metals' grain boundaries, a new search in a cell of about twice the area changed the easiest direction's value by 0.15 eV on average (8% of the mean value), and by over 0.1 eV in 7 of 12, and the other direction's by 0.13 eV on average (6% of the mean value), and by over 0.1 eV in 3 of 11. One ordered boundary or interface at 0 K isn't a real one, which is more disordered and has many routes.", "lab_check": "Too few measurements could be compared to pass or fail our migration barriers in conducting compounds. The mean error of r²SCAN was 1.56 eV for 3 loosely measured activation energies of guests in films of TiN (205% of their size, with all of ours too high). Such measurements disagree widely, and a film may have open gaps between its grains.", "clean_boundary": {"method": "r²SCAN", "crystal": "rock salt", "sigma": 5, "disorientation_deg": 36.87, "energy_J_m2": 2.335, "excess_volume_A": 0.51, "roomiest_hole_radius_A": 2.26, "roomiest_hole_radius_in_the_bulk_A": 1.83, "repeat_in_coincidence_cells": 1, "found_by": "A search of 3,110 trials on interatomic potentials, ranked by the learned PET-MAD, varied the grains' slide, the boundary's number of atoms and its repeat, at the crystal's composition. r²SCAN relaxed the lowest candidates, and this is the lowest of those that ended soundly, or the simplest that ties with it.", "parted_faces": "That work of separation is to the faces that its cut leaves. "}, "in_the_perfect_crystal": [{"defect": "the Ti vacancy", "searched": {"PET-MAD": {"starts": 5, "forms": 1, "paths": 2}, "r²SCAN": {"forms": 1, "paths": 1, "further_tops_looked_at": 1}}, "forms": [{"form": "A", "emptiest_Ti_site_before_it_was_emptied": {"neighbours_A": {"N": [2.12, 2.12, 2.12, 2.12, 2.12, 2.12]}, "next_atom_beyond_those_A": 2.99, "Voronoi_volume_A3": 9.5}, "nearest_atom_to_that_site_now_A": 2.18, "over_the_lowest_form_eV": {"r²SCAN": 0.0}}], "main_hops": [{"hop": 1, "between_forms": ["A", "A"], "atoms_that_move_A": [["Ti", 2.84]], "Ti_at_the_top": {"neighbours_A": {"N": [1.86, 1.86, 2.13, 2.13]}, "next_atom_beyond_those_A": 2.47, "Voronoi_volume_A3": 10.8, "Bader_charge_e": 1.8}, "top_over_its_two_ends_eV": {"r²SCAN": [3.87, 3.87]}, "top_over_the_lowest_form_eV": {"r²SCAN": 3.87}}], "lowest_route_in_any_direction": {"hops_in_a_repeat": 1, "repeat_A": 3.0, "highest_hop": 1, "migration_barrier_eV": {"r²SCAN": 3.87, "PBEsol": 4.01, "RPBE": 3.53}}}], "at_the_boundary": [{"defect": "the Ti vacancy", "searched": {"PET-MAD": {"starts": 41, "forms": 12, "paths": 90}, "r²SCAN": {"forms": 9, "paths": 3}}, "forms": [{"form": "A", "emptiest_Ti_site_before_it_was_emptied": {"height_A": 2.17, "neighbours_A": {"N": [1.98, 2.14, 2.14, 2.14, 2.14]}, "next_atom_beyond_those_A": 2.92, "Voronoi_volume_A3": 11.8}, "nearest_atom_to_that_site_now_A": 2.05, "over_the_lowest_form_eV": {"r²SCAN": 0.0}}, {"form": "B", "emptiest_Ti_site_before_it_was_emptied": {"height_A": 2.38, "neighbours_A": {"N": [2.01, 2.11, 2.11, 2.11, 2.11]}, "next_atom_beyond_those_A": 2.92, "Voronoi_volume_A3": 11.8}, "nearest_atom_to_that_site_now_A": 2.08, "over_the_lowest_form_eV": {"r²SCAN": 0.09}}, {"form": "C", "emptiest_Ti_site_before_it_was_emptied": {"height_A": 4.14, "neighbours_A": {"N": [2.09, 2.09, 2.12, 2.13, 2.13, 2.15]}, "next_atom_beyond_those_A": 2.92, "Voronoi_volume_A3": 9.5}, "nearest_atom_to_that_site_now_A": 2.15, "over_the_lowest_form_eV": {"r²SCAN": 0.75}}, {"form": "D", "emptiest_Ti_site_before_it_was_emptied": {"height_A": 0.18, "neighbours_A": {"N": [1.93, 1.97, 2.04, 2.12, 2.28]}, "next_atom_beyond_those_A": 2.76, "Voronoi_volume_A3": 10.9}, "nearest_atom_to_that_site_now_A": 1.96, "over_the_lowest_form_eV": {"r²SCAN": 0.84}}, {"form": "E", "emptiest_Ti_site_before_it_was_emptied": {"height_A": 4.37, "neighbours_A": {"N": [2.1, 2.1, 2.1, 2.12, 2.13, 2.14]}, "next_atom_beyond_those_A": 2.92, "Voronoi_volume_A3": 9.5}, "nearest_atom_to_that_site_now_A": 2.16, "over_the_lowest_form_eV": {"r²SCAN": 0.9}}, {"form": "F", "emptiest_Ti_site_before_it_was_emptied": {"height_A": 4.14, "neighbours_A": {"N": [2.06, 2.12, 2.12, 2.12, 2.12, 2.14]}, "next_atom_beyond_those_A": 2.96, "Voronoi_volume_A3": 9.4}, "nearest_atom_to_that_site_now_A": 2.18, "over_the_lowest_form_eV": {"r²SCAN": 0.91}}, {"form": "G", "emptiest_Ti_site_before_it_was_emptied": {"height_A": 4.44, "neighbours_A": {"N": [2.07, 2.11, 2.12, 2.12, 2.12, 2.12]}, "next_atom_beyond_those_A": 2.96, "Voronoi_volume_A3": 9.4}, "nearest_atom_to_that_site_now_A": 2.11, "over_the_lowest_form_eV": {"r²SCAN": 0.98}}, {"form": "H", "emptiest_Ti_site_before_it_was_emptied": {"height_A": 2.06, "neighbours_A": {"N": [2.05, 2.1, 2.1, 2.14, 2.16, 2.28]}, "next_atom_beyond_those_A": 2.79, "Voronoi_volume_A3": 9.7}, "nearest_atom_to_that_site_now_A": 2.07, "over_the_lowest_form_eV": {"r²SCAN": 1.05}}, {"form": "I", "emptiest_Ti_site_before_it_was_emptied": {"height_A": 0.18, "neighbours_A": {"N": [1.93, 1.97, 2.04, 2.12, 2.28]}, "next_atom_beyond_those_A": 2.76, "Voronoi_volume_A3": 10.9}, "nearest_atom_to_that_site_now_A": 1.92, "host_atoms_well_off_their_sites": 1, "over_the_lowest_form_eV": {"r²SCAN": 1.36}}], "main_hops": [{"hop": 1, "between_forms": ["A", "I"], "atoms_that_move_A": [["Ti", 1.9]], "Ti_at_the_top": {"height_A": 0.3, "neighbours_A": {"N": [1.87, 1.9, 1.94]}, "next_atom_beyond_those_A": 2.73, "Voronoi_volume_A3": 13.4, "Bader_charge_e": 1.71, "moment_muB": 0.5}, "top_over_its_two_ends_eV": {"r²SCAN": [1.84, 0.47]}, "top_over_the_lowest_form_eV": {"r²SCAN": 1.84}}, {"hop": 2, "between_forms": ["I", "D"], "atoms_that_move_A": [["Ti", 1.77]], "Ti_at_the_top": {"height_A": 1.45, "neighbours_A": {"N": [1.97, 2.07]}, "next_atom_beyond_those_A": 2.38, "Voronoi_volume_A3": 12.4, "Bader_charge_e": 1.83}, "top_over_its_two_ends_eV": {"r²SCAN": [0.5, 1.02]}, "top_over_the_lowest_form_eV": {"r²SCAN": 1.86}}, {"hop": 3, "between_forms": ["B", "D"], "atoms_that_move_A": [["Ti", 3.46]], "Ti_at_the_top": {"height_A": 1.69, "neighbours_A": {"N": [1.97, 2.07]}, "next_atom_beyond_those_A": 2.38, "Voronoi_volume_A3": 12.4, "Bader_charge_e": 1.83}, "top_over_its_two_ends_eV": {"r²SCAN": [1.84, 1.09]}, "top_over_the_lowest_form_eV": {"r²SCAN": 1.94}}], "lowest_route_along_[310]": {"hops_in_a_repeat": 6, "repeat_A": {"[310]": 6.69, "[-130]": 6.69}, "highest_hop": 3, "migration_barrier_eV": {"r²SCAN": 1.94, "PBEsol": 1.74, "RPBE": 1.89}}, "lowest_route_along_[-130]": {"hops_in_a_repeat": 6, "repeat_A": {"[310]": 6.69, "[-130]": 6.69}, "highest_hop": 3, "migration_barrier_eV": {"r²SCAN": 1.94, "PBEsol": 1.74, "RPBE": 1.89}}}], "result": {"in the perfect crystal": {"migration_barrier_eV": {"r²SCAN": 3.87, "PBEsol": 4.01, "RPBE": 3.53}}, "along [310]": {"migration_barrier_eV": {"r²SCAN": 1.94, "PBEsol": 1.74, "RPBE": 1.89}}, "along [-130]": {"migration_barrier_eV": {"r²SCAN": 1.94, "PBEsol": 1.74, "RPBE": 1.89}}, "segregation_energy_eV_negative_if_bound": {"r²SCAN": -0.92, "PBEsol": -0.89, "RPBE": -0.87}, "easiest_top_over_the_lowest_state_in_the_perfect_crystal_eV": {"r²SCAN": 1.02, "PBEsol": 0.85, "RPBE": 1.02}, "easiest_direction_less_the_perfect_crystal_eV": {"r²SCAN": -1.93, "PBEsol": -2.27, "RPBE": -1.64}, "agreement": "The methods agree on the sign. In r²SCAN, PBEsol and RPBE the migration barrier is lower along the boundary. They span 0.63 eV, or 28% of the largest.", "with_the_segregation_energy_counted": {"about": "That difference plus the segregation energy is the change in the activation energy of the flux that this defect carries, while it's dilute and in equilibrium with the perfect crystal. A strongly bound one soon fills its sites, and then gains less. Another defect may carry more.", "easiest_direction_less_the_perfect_crystal_eV": {"r²SCAN": -2.85, "PBEsol": -3.17, "RPBE": -2.51}, "agreement": "The methods agree on the sign. In r²SCAN, PBEsol and RPBE that flux has a lower activation energy along the boundary. They span 0.66 eV, or 21% of the largest."}, "log10_rates": {"about": "The common logarithm of (kT/h) exp(−E/kT), per second, with that migration barrier as E. The prefactor is assumed, and entropies and correlation are left out, so it may be off by a few powers of ten. It's for a defect that is already there.", "at_100_C": {"easiest direction": {"r²SCAN": -13.3, "PBEsol": -10.6, "RPBE": -12.6, "spread": 2.7}, "perfect crystal": {"r²SCAN": -39.4, "PBEsol": -41.3, "RPBE": -34.8, "spread": 6.5}}, "at_400_C": {"easiest direction": {"r²SCAN": -1.4, "PBEsol": 0.1, "RPBE": -1.0, "spread": 1.5}, "perfect crystal": {"r²SCAN": -15.8, "PBEsol": -16.9, "RPBE": -13.3, "spread": 3.6}}}}, "structures": {"of": "the Ti vacancy, at the boundary, relaxed in r²SCAN", "cell_A": [[6.6917, 6.6917, 0.0], [-6.6917, 6.6917, 0.0], [0.0, 0.0, 25.5647]], "boundary_at_z_A": 12.78, "symbols": "N N N N N N N N Ti Ti Ti Ti Ti Ti Ti Ti N N N N N N N N N N N N N N N N N N N N N N N N N N N N N N N N N N N N N N N N N N N N N N N N N N N N N N N N N N N N N N N N N N N N N N N N N N N N N N N N N N N N N N N N N N N N N N N N N N N N N N N N N N N N Ti Ti Ti Ti Ti Ti Ti Ti Ti Ti Ti Ti Ti Ti Ti Ti Ti Ti Ti Ti Ti Ti Ti Ti Ti Ti Ti Ti Ti Ti Ti Ti Ti Ti Ti Ti Ti Ti Ti Ti Ti Ti Ti Ti Ti Ti Ti Ti Ti Ti Ti Ti Ti Ti Ti Ti Ti Ti Ti Ti Ti Ti Ti Ti Ti Ti Ti Ti Ti Ti Ti Ti Ti Ti Ti Ti Ti Ti Ti Ti Ti Ti Ti Ti Ti Ti Ti Ti Ti Ti Ti Ti Ti Ti Ti Ti Ti Ti Ti Ti Ti Ti Ti Ti Ti Ti Ti", "lowest_form_A": [[5.81, 4.45, 25.47], [4.45, 0.88, 25.47], [2.24, 5.81, 25.47], [0.88, 2.24, 25.47], [5.81, 11.14, 25.47], [4.45, 7.57, 25.47], [2.24, 12.5, 25.47], [0.88, 8.94, 25.47], [2.42, 1.08, 25.5], [5.61, 2.42, 25.5], [1.08, 4.27, 25.5], [4.27, 5.61, 25.5], [2.42, 7.77, 25.5], [5.61, 9.11, 25.5], [1.08, 10.96, 25.5], [4.27, 12.3, 25.5], [5.35, 2.67, 2.03], [4.02, 5.35, 2.03], [1.34, 4.02, 2.03], [2.67, 1.34, 2.04], [0.0, 0.0, 2.1], [3.35, 3.35, 4.16], [0.67, 2.01, 4.16], [4.68, 0.67, 4.16], [6.02, 4.68, 4.16], [2.01, 6.02, 4.16], [0.0, 0.0, 6.28], [1.34, 4.02, 6.28], [5.35, 2.67, 6.28], [2.67, 1.34, 6.28], [4.02, 5.35, 6.28], [6.02, 4.68, 8.41], [2.01, 6.02, 8.4], [0.67, 2.01, 8.41], [4.68, 0.67, 8.4], [3.35, 3.35, 8.41], [0.0, 0.0, 10.47], [1.34, 4.02, 10.52], [2.67, 1.34, 10.53], [5.35, 2.67, 10.52], [4.02, 5.35, 10.53], [0.9, 2.26, 12.66], [2.26, 5.8, 12.65], [4.43, 0.89, 12.65], [5.79, 4.43, 12.66], [2.13, 0.75, 14.8], [0.67, 4.65, 14.81], [4.56, 5.94, 14.8], [6.02, 2.04, 14.81], [3.35, 3.35, 14.85], [0.0, 0.0, 17.0], [5.37, 4.02, 16.92], [2.68, 5.34, 16.93], [1.32, 2.67, 16.92], [4.01, 1.35, 16.93], [3.35, 3.35, 19.04], [2.0, 0.67, 19.03], [4.69, 6.02, 19.03], [6.02, 2.01, 19.05], [0.67, 4.68, 19.05], [1.34, 2.67, 21.16], [4.02, 1.34, 21.16], [5.36, 4.02, 21.16], [2.67, 5.36, 21.16], [0.0, 0.0, 21.19], [3.35, 3.35, 23.24], [4.67, 6.0, 23.29], [6.0, 2.02, 23.29], [2.02, 0.7, 23.29], [0.7, 4.67, 23.29], [5.35, 9.36, 2.04], [4.02, 12.04, 2.03], [1.34, 10.71, 2.04], [2.67, 8.04, 2.03], [0.0, 6.69, 2.1], [3.35, 10.04, 4.16], [0.67, 8.7, 4.16], [4.68, 7.36, 4.16], [6.02, 11.37, 4.16], [2.01, 12.71, 4.16], [0.0, 6.69, 6.28], [1.34, 10.71, 6.28], [5.35, 9.36, 6.28], [2.67, 8.03, 6.28], [4.02, 12.04, 6.28], [6.02, 11.37, 8.4], [2.01, 12.71, 8.41], [0.68, 8.7, 8.4], [4.68, 7.36, 8.41], [3.35, 10.04, 8.41], [0.0, 6.69, 10.46], [1.34, 10.72, 10.53], [2.67, 8.03, 10.52], [5.35, 9.36, 10.53], [4.02, 12.04, 10.52], [0.89, 8.95, 12.65], [2.26, 12.48, 12.66], [4.43, 7.59, 12.66], [5.8, 11.12, 12.65], [2.04, 7.36, 14.81], [0.75, 11.25, 14.8], [4.65, 12.71, 14.81], [5.94, 8.83, 14.8], [3.35, 10.04, 14.85], [0.0, 6.69, 16.93], [5.34, 10.7, 16.93], [2.67, 12.06, 16.92], [1.35, 9.37, 16.93], [4.02, 8.02, 16.92], [3.35, 10.04, 19.04], [2.01, 7.36, 19.05], [4.68, 12.71, 19.05], [6.02, 8.7, 19.03], [0.67, 11.38, 19.03], [1.34, 9.36, 21.16], [4.02, 8.03, 21.16], [5.36, 10.71, 21.16], [2.67, 12.05, 21.16], [0.0, 6.69, 21.16], [3.35, 10.04, 23.24], [4.67, 12.69, 23.29], [5.99, 8.72, 23.29], [2.02, 7.39, 23.29], [0.7, 11.36, 23.29], [6.02, 4.71, 2.03], [1.98, 6.02, 2.03], [4.71, 0.68, 2.03], [0.67, 1.98, 2.03], [3.34, 3.35, 2.14], [1.33, 4.03, 4.13], [5.36, 2.66, 4.14], [4.03, 5.36, 4.14], [2.66, 1.33, 4.14], [0.0, 0.0, 4.2], [4.68, 0.66, 6.28], [2.01, 6.03, 6.28], [3.35, 3.35, 6.28], [6.03, 4.68, 6.28], [0.66, 2.01, 6.28], [0.0, 0.0, 8.36], [5.37, 2.66, 8.42], [1.32, 4.03, 8.43], [2.66, 1.32, 8.42], [4.04, 5.37, 8.42], [3.35, 3.35, 10.41], [0.68, 1.98, 10.53], [4.7, 0.68, 10.52], [1.99, 6.01, 10.52], [6.01, 4.71, 10.54], [4.29, 5.64, 12.68], [1.07, 4.28, 12.62], [5.62, 2.41, 12.61], [2.4, 1.05, 12.68], [5.45, 4.13, 14.81], [4.13, 1.33, 14.85], [2.56, 5.36, 14.85], [1.25, 2.56, 14.81], [3.35, 3.35, 16.88], [1.95, 0.68, 16.86], [6.02, 2.05, 16.93], [0.67, 4.64, 16.93], [4.74, 6.01, 16.86], [1.33, 2.66, 19.03], [5.36, 4.03, 19.03], [0.0, 0.0, 19.12], [2.67, 5.35, 19.03], [4.02, 1.34, 19.03], [4.66, 5.99, 21.18], [0.69, 4.66, 21.17], [6.0, 2.03, 21.17], [2.03, 0.7, 21.18], [3.35, 3.35, 21.18], [0.0, 0.0, 23.15], [1.32, 2.62, 23.27], [2.62, 5.38, 23.27], [4.07, 1.32, 23.27], [5.38, 4.07, 23.27], [6.02, 11.4, 2.03], [1.98, 12.71, 2.03], [4.71, 7.37, 2.03], [0.68, 8.67, 2.03], [3.34, 10.04, 2.14], [1.33, 10.72, 4.14], [5.37, 9.35, 4.14], [4.03, 12.06, 4.13], [2.66, 8.02, 4.13], [0.0, 6.69, 4.2], [4.68, 7.35, 6.28], [2.01, 12.72, 6.28], [3.35, 10.04, 6.28], [6.03, 11.37, 6.28], [0.66, 8.7, 6.28], [0.0, 6.69, 8.36], [5.37, 9.35, 8.42], [1.32, 10.73, 8.42], [2.66, 8.02, 8.43], [4.03, 12.06, 8.43], [3.35, 10.04, 10.41], [0.68, 8.68, 10.52], [4.71, 7.37, 10.54], [1.98, 12.7, 10.54], [6.01, 11.39, 10.52], [4.28, 12.32, 12.62], [1.05, 10.98, 12.68], [5.65, 9.1, 12.68], [2.41, 7.76, 12.62], [5.36, 10.82, 14.85], [4.13, 7.94, 14.81], [2.56, 12.14, 14.81], [1.33, 9.25, 14.85], [0.0, 6.69, 14.96], [3.34, 10.04, 16.88], [2.05, 7.36, 16.93], [6.01, 8.64, 16.86], [0.68, 11.43, 16.86], [4.64, 12.71, 16.93], [1.34, 9.36, 19.03], [5.35, 10.71, 19.03], [0.0, 6.69, 19.05], [2.66, 12.05, 19.03], [4.03, 8.02, 19.04], [4.66, 12.69, 21.17], [0.7, 11.35, 21.18], [5.99, 8.72, 21.18], [2.03, 7.39, 21.17], [3.35, 10.04, 21.18], [0.0, 6.69, 23.14], [1.32, 9.31, 23.27], [2.63, 12.07, 23.27], [4.07, 8.01, 23.27], [5.38, 10.76, 23.27]], "top_of_the_easiest_route_A": [[5.81, 4.45, 25.47], [4.45, 0.88, 25.47], [2.24, 5.81, 25.47], [0.88, 2.24, 25.47], [5.81, 11.14, 25.47], [4.45, 7.57, 25.47], [2.24, 12.5, 25.47], [0.88, 8.94, 25.47], [2.42, 1.08, 25.5], [5.61, 2.42, 25.5], [1.08, 4.27, 25.5], [4.27, 5.61, 25.5], [2.42, 7.77, 25.5], [5.61, 9.11, 25.5], [1.08, 10.96, 25.5], [4.27, 12.3, 25.5], [5.35, 2.67, 2.03], [4.02, 5.35, 2.03], [1.34, 4.02, 2.03], [2.67, 1.34, 2.03], [0.0, -0.0, 2.11], [3.35, 3.34, 4.14], [0.67, 2.0, 4.17], [4.68, 0.67, 4.17], [6.02, 4.68, 4.16], [2.01, 6.01, 4.16], [0.0, -0.01, 6.3], [1.34, 4.01, 6.28], [5.35, 2.67, 6.28], [2.68, 1.33, 6.29], [4.02, 5.34, 6.26], [6.02, 4.67, 8.41], [2.01, 6.0, 8.39], [0.68, 2.0, 8.41], [4.67, 0.66, 8.4], [3.35, 3.33, 8.39], [-0.01, -0.02, 10.55], [1.34, 4.02, 10.52], [2.65, 1.32, 10.53], [5.36, 2.63, 10.51], [4.02, 5.36, 10.42], [1.07, 2.44, 12.68], [2.37, 5.6, 12.59], [4.19, 1.14, 12.68], [5.48, 4.11, 12.61], [1.99, 0.69, 14.8], [0.69, 4.7, 14.79], [4.69, 6.04, 14.88], [6.01, 2.03, 14.79], [3.35, 3.37, 14.83], [-0.0, 0.01, 16.92], [5.35, 4.04, 16.91], [2.67, 5.37, 16.89], [1.34, 2.69, 16.92], [4.02, 1.35, 16.92], [3.34, 3.36, 19.04], [2.0, 0.69, 19.04], [4.68, 6.03, 19.06], [6.02, 2.02, 19.03], [0.67, 4.7, 19.03], [1.33, 2.68, 21.16], [4.02, 1.34, 21.16], [5.36, 4.03, 21.16], [2.67, 5.37, 21.16], [-0.0, 0.01, 21.17], [3.34, 3.35, 23.23], [4.67, 6.0, 23.29], [6.0, 2.03, 23.29], [2.02, 0.7, 23.29], [0.69, 4.68, 23.29], [5.35, 9.36, 2.04], [4.02, 12.04, 2.04], [1.34, 10.71, 2.04], [2.67, 8.03, 2.03], [0.0, 6.69, 2.1], [3.35, 10.03, 4.16], [0.68, 8.7, 4.16], [4.68, 7.36, 4.16], [6.02, 11.37, 4.17], [2.01, 12.7, 4.17], [-0.0, 6.68, 6.29], [1.34, 10.7, 6.28], [5.36, 9.36, 6.28], [2.68, 8.02, 6.28], [4.02, 12.04, 6.28], [6.03, 11.36, 8.41], [2.01, 12.71, 8.41], [0.67, 8.69, 8.4], [4.69, 7.34, 8.44], [3.35, 10.02, 8.41], [0.01, 6.68, 10.5], [1.31, 10.7, 10.52], [2.66, 7.98, 10.52], [5.37, 9.32, 10.53], [4.02, 12.05, 10.53], [1.13, 9.1, 12.68], [2.37, 12.3, 12.67], [4.26, 7.84, 12.71], [5.58, 10.97, 12.68], [2.03, 7.36, 14.77], [0.64, 11.38, 14.77], [4.67, 12.72, 14.8], [6.02, 8.72, 14.81], [3.33, 10.05, 14.86], [-0.0, 6.7, 16.91], [5.35, 10.73, 16.92], [2.66, 12.06, 16.92], [1.33, 9.37, 16.91], [4.02, 8.04, 16.93], [3.34, 10.05, 19.04], [2.0, 7.37, 19.04], [4.68, 12.72, 19.03], [6.02, 8.71, 19.04], [0.67, 11.38, 19.03], [1.33, 9.37, 21.16], [4.02, 8.04, 21.16], [5.36, 10.72, 21.16], [2.67, 12.06, 21.16], [-0.0, 6.7, 21.16], [3.34, 10.05, 23.24], [4.67, 12.69, 23.29], [5.99, 8.72, 23.29], [2.02, 7.39, 23.29], [0.69, 11.37, 23.29], [6.02, 4.7, 2.02], [1.99, 6.01, 2.03], [4.7, 0.67, 2.03], [0.68, 1.99, 2.03], [3.35, 3.34, 2.15], [1.32, 4.03, 4.14], [5.37, 2.65, 4.14], [4.04, 5.36, 4.15], [2.66, 1.32, 4.14], [0.0, -0.0, 4.2], [4.68, 0.66, 6.3], [2.01, 6.01, 6.29], [3.35, 3.34, 6.22], [6.03, 4.67, 6.3], [0.68, 2.0, 6.3], [0.0, -0.0, 8.41], [5.32, 2.66, 8.41], [1.37, 4.01, 8.43], [2.67, 1.37, 8.44], [4.02, 5.31, 8.36], [0.74, 2.04, 10.51], [4.63, 0.71, 10.48], [2.02, 5.94, 10.48], [5.96, 4.71, 10.51], [3.61, 3.56, 11.09], [0.91, 4.41, 12.68], [5.79, 2.18, 12.72], [2.26, 0.93, 12.7], [5.31, 4.11, 14.69], [4.02, 1.37, 14.81], [2.72, 5.38, 14.7], [1.35, 2.68, 14.8], [-0.06, 0.01, 14.94], [3.35, 3.37, 16.93], [2.03, 0.7, 16.9], [6.0, 2.04, 16.88], [0.7, 4.69, 16.89], [4.66, 6.01, 16.96], [1.33, 2.69, 19.04], [5.35, 4.02, 19.04], [0.0, 0.01, 19.05], [2.67, 5.37, 19.04], [4.01, 1.35, 19.03], [4.66, 6.01, 21.16], [0.69, 4.68, 21.17], [6.0, 2.04, 21.17], [2.03, 0.7, 21.17], [3.34, 3.35, 21.17], [-0.0, 0.01, 23.15], [1.32, 2.63, 23.26], [2.62, 5.38, 23.27], [4.07, 1.32, 23.27], [5.37, 4.08, 23.27], [6.02, 11.39, 2.03], [1.99, 12.7, 2.04], [4.71, 7.36, 2.03], [0.68, 8.68, 2.03], [3.35, 10.04, 2.14], [1.33, 10.72, 4.14], [5.37, 9.35, 4.14], [4.04, 12.05, 4.14], [2.66, 8.01, 4.13], [0.0, 6.68, 4.19], [4.69, 7.36, 6.3], [2.01, 12.71, 6.3], [3.35, 10.03, 6.29], [6.02, 11.36, 6.3], [0.67, 8.69, 6.29], [0.0, 6.68, 8.41], [5.38, 9.34, 8.43], [1.31, 10.7, 8.41], [2.68, 7.98, 8.42], [4.02, 12.06, 8.42], [3.36, 10.01, 10.39], [0.74, 8.71, 10.49], [4.66, 7.35, 10.59], [2.02, 12.61, 10.52], [5.94, 11.37, 10.5], [4.37, 12.45, 12.7], [0.87, 11.04, 12.68], [5.74, 9.02, 12.7], [2.4, 7.56, 12.66], [5.32, 10.73, 14.81], [4.05, 8.03, 14.8], [2.63, 12.04, 14.78], [1.37, 9.35, 14.77], [0.02, 6.68, 14.9], [3.34, 10.05, 16.94], [2.02, 7.39, 16.89], [6.0, 8.73, 16.91], [0.67, 11.36, 16.89], [4.67, 12.71, 16.89], [1.33, 9.38, 19.04], [5.35, 10.72, 19.04], [-0.0, 6.7, 19.04], [2.67, 12.06, 19.05], [4.01, 8.04, 19.04], [4.66, 12.7, 21.17], [0.69, 11.36, 21.17], [6.0, 8.73, 21.17], [2.02, 7.39, 21.18], [3.34, 10.04, 21.16], [-0.0, 6.7, 23.14], [1.32, 9.32, 23.26], [2.62, 12.07, 23.26], [4.07, 8.02, 23.26], [5.37, 10.77, 23.27]]}, "run_times": ["search for forms and paths on the learned potential PET-MAD (231 atoms): 1,622 s on 16 vCPUs (AMD EPYC).", "force constants on the learned potential PET-MAD, from which DFT's optimiser starts, 7 runs (231 atoms): 57 to 123 s each on 8 vCPUs (AMD EPYC, Intel Xeon).", "r²SCAN relaxations of forms, paths and saddles in the DFT code, 7 runs (231 atoms): 17 to 117 s each on one H100.", "search for forms and paths on the learned potential PET-MAD, 6 runs (127 to 231 atoms): 2 to 133 s each on 8 vCPUs (AMD EPYC, Intel Xeon).", "r²SCAN single point, with a search for lower electronic states, in the DFT code, 13 runs (231 to 232 atoms): 62 to 88 s each on one H100.", "PBEsol stresses of the perfect crystal, for its lattice, in the DFT code (2 atoms): 5 s on 16 vCPUs (AMD EPYC).", "PBEsol single point, with a search for lower electronic states, in the DFT code, 3 runs (231 to 232 atoms): 38 to 51 s each on one H100.", "RPBE stresses of the perfect crystal, for its lattice, in the DFT code (2 atoms): 5 s on 16 vCPUs (AMD EPYC).", "RPBE single point, with a search for lower electronic states, in the DFT code, 3 runs (231 to 232 atoms): 35 to 39 s each on one H100.", "r²SCAN relaxations of forms, paths and saddles in the DFT code, 2 runs (127 atoms): 527 to 565 s each on 8 vCPUs (AMD EPYC).", "r²SCAN single point, with a search for lower electronic states, in the DFT code, 3 runs (127 to 128 atoms): 272 to 316 s each on 16 vCPUs (AMD EPYC).", "PBEsol single point, with a search for lower electronic states, in the DFT code, 2 runs (127 atoms): 18 to 22 s each on one H200.", "RPBE single point, with a search for lower electronic states, in the DFT code, 2 runs (127 atoms): 20 to 22 s each on one H200.", "PBEsol single point, with a search for lower electronic states, in the DFT code (128 atoms): 151 s on 16 vCPUs (AMD EPYC).", "RPBE single point, with a search for lower electronic states, in the DFT code (128 atoms): 141 s on 16 vCPUs (AMD EPYC)."]}